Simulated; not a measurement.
{"material": "Fm-3m TaN(100) on P-42₁m BaS₃(001)", "family": "metals on semiconductors and insulators", "design": {"substrate": "BaS3", "film": "TaN Fm-3m", "fit": 1}, "method": "One abrupt interface between two stoichiometric slabs in vacuum, at 0 K, with the film strained to the substrate. Indices are on the axes of each space group's standard setting. Each crystal was relaxed beforehand in r²SCAN+rVV10 in VASP. The learned potential PET-MAD ranked its faces and endings, and with D3 chose the arrangement, and but for magnetic metals and some other magnets set the film's thinning and inner displacements and each slab's far face, which DFT holds as they are. r²SCAN+rVV10 in our DFT code (PAW, 480 eV, dipole correction) relaxed up to 6 Å on each side of the interface, and the same atoms of each slab alone, for up to three pairs of endings. The values are those of the pair with the highest work of separation less the cost of its two cuts, which is the potential's less what the bare slabs gain in DFT. Band edges are those of the unstrained bulk crystals in HSE06, plus any spin–orbit shift from r²SCAN in VASP, lined up by the atoms' potentials in each slab's middle, and followed to the interface along any field there.", "check_against_measurements": {"summary": "The barriers were compared with published measurements on 249 pairs, whatever face was measured and with a pair's two barriers related by its measured gap, and were 0.45 eV off for electrons and 0.53 for holes (root mean square), with the largest misses on wide gaps. Their differences between two substrates under one metal beat predicting none, though for electrons only narrowly without the gaps of over 5 eV, but those between two metals on one substrate didn't: they were 0.44 eV off against 0.38, though 70% of those measured at 0.2 eV or more had the right sign. The works were compared with those of 62 pairs, mostly from liquid drops on ceramics or glass and then raised by 28% (the median by which the solid metals' calculated surface energies exceed their liquids' measured surface tensions), and were 0.76 J/m² too high on average, most of all on nitrides, SiC and diamond, and their differences were worse than predicting none (1.04 against 0.54 J/m²). The dipole is unchecked. Where two metals' barriers were calculated to differ by 0.65 eV or more, the measured difference was typically a third of that, so a ranking of metals is the calculation's, and may not hold in real contacts. The 25 electron barriers that were calculated at 0.6 eV or less, with 1.5 eV or more for holes, were 0.5 eV too low on average. About a fifth of the library was added after this comparison: most of its magnets, ordered alloys and semimetals, every crystal of over 24 atoms, and those with Pr, Nd or a noble gas. Eleven electron barriers with those metals, seven of them Cr's, were then 0.77 eV off, or 0.43 without Cr on BN, which was 2.2 eV too low. Three more were stopped unfinished.", "properties": {"electron barrier": {"bar": "missed, with an error in a change of substrate of 0.63 eV, against a bar of 0.40 and 1.31 for predicting no change", "least_change_taken_as_resolved": "0.65 eV"}, "hole barrier": {"bar": "missed, with an error in a change of substrate of 0.80 eV, against a bar of 0.40 and 1.71 for predicting no change", "least_change_taken_as_resolved": "0.8 eV"}}, "failed": {"a barrier's change between two metals on one substrate": "an error of 0.44 eV, against a bar of 0.40 and 0.38 for predicting no change", "work of separation": "an error in a change of 1.04 J/m², against a bar of 0.45 and 0.54 for predicting no change"}}, "known_limit": "Against measurements of liquid metals on crystals with a gap, this method's works of separation did worse than predicting no change. They are those of ideal, clean faces, and can be many times the measured ones, above all on diamond, SiC and nitrides.", "warnings": ["Nothing tests how far the two crystals would react in time, or whether this interface could be grown. Other faces, endings or oxygen contents can give very different values."], "caution": "Some of these results are doubtful; see the notes after them.", "substrate": {"formula": "BaS3", "space_group": "P-42_1m", "lattice_lengths_A": [6.869, 6.869, 4.164], "face": "(001)", "cells_in_the_ending": 1, "outer_planes_before_relaxing": "S₂, S at 1.1 Å, Ba₂ at 2.0 Å, S at 2.9 Å (the cut goes through a plane of S₄, and leaves it partly filled, with S₂)", "on_the_relaxed_bare_face": "each element's outermost atom lies at a depth of 0.0 Å for S and 1.8 Å for Ba", "hse06_gap_eV": 2.45, "r2scan_rvv10_gap_without_spin_orbit_coupling_eV": 1.77, "spin_orbit_coupling_included": true, "bare_ionisation_energy_eV": 6.47, "bare_electron_affinity_eV": 4.02}, "film": {"formula": "TaN", "space_group": "Fm-3m", "lattice_lengths_A": [4.389, 4.389, 4.389], "face": "(100)", "cells_in_the_ending": 1, "outer_planes_before_relaxing": "TaN, TaN at 2.2 Å", "on_the_relaxed_bare_face": "each element's outermost atom lies at a depth of 0.0 Å for N and 0.4 Å for Ta", "note": "The lattice lengths are the unstrained crystal's, and the bare levels the strained film's.", "bare_work_function_eV": 3.14}, "fit": "5 cells of TaN(100) on 1 of BaS₃(001), with [031] along [100], in 47.2 Å² and 100 atoms; the film is strained by −1.0% and −1.0% in the plane and +0.8% along its normal", "values": {"electron_barrier_eV": 1.11, "hole_barrier_eV": 1.34, "work_of_separation_J_per_m2": 2.01, "shortest_distance_across_A": 2.24, "interface_dipole_eV": -1.98}, "standard_errors": {}, "definitions": {"electron_barrier_eV": "The substrate's conduction edge less the Fermi level.", "hole_barrier_eV": "The Fermi level less the substrate's valence edge.", "work_of_separation_J_per_m2": "The energy to part the interface into two relaxed slabs, with the film still strained.", "shortest_distance_across_A": "The shortest distance between an atom of the substrate and one of the film.", "interface_dipole_eV": "How far joining raises the film's levels against the substrate's, from where a common vacuum level puts them."}, "search": ["the learned potential PET-MAD, with D3's dispersion, relaxed 32 placings, and has a work of separation of 1.73 J/m² for this one", "BaS₃ ends, before relaxing and in one cell of its face, in S₂, S at 1.1 Å, Ba₂ at 2.0 Å, S at 2.9 Å (the cut goes through a plane of S₄, and leaves it partly filled, with S₂)", "TaN ends, before relaxing and in one cell of its face, in TaN, TaN at 2.2 Å"], "other_endings": [], "bonding": "shortest distance across 2.24 Å (Ta–S, the film's atom first); contacts within 1.17 times their covalent radii and 0.7 Å of both atoms' shortest: Ta–S 6.4 per nm² at 2.24–2.38 Å", "structure": {"cell_A": [[6.869, 0.0, 0.0], [0.0, 6.869, 0.0], [0.0, 0.0, 48.0]], "symbols": "S S S Ba Ba S S S S S S Ba Ba S S S S S S Ba Ba S S S S S S Ba Ba S S S S S S Ba Ba S S S Ta N Ta N Ta N Ta N Ta N Ta N Ta N Ta N Ta N Ta N Ta N Ta N Ta N Ta N Ta N Ta N Ta N Ta N Ta N Ta N Ta N Ta N Ta N Ta N Ta N Ta N Ta N Ta N Ta N Ta N", "substrate_atoms": 40, "positions_from_the_learned_potential_A": [[1.2, 4.65, 6.78], [5.65, 2.23, 6.77], [6.86, 3.44, 7.94], [6.86, 0.01, 8.63], [3.43, 3.44, 8.63], [3.44, 0.0, 9.5], [2.2, 1.24, 10.61], [4.67, 5.63, 10.6], [1.24, 4.68, 10.87], [5.62, 2.19, 10.87], [6.87, 3.43, 11.98], [0.0, 0.0, 12.84], [3.43, 3.43, 12.84], [3.43, 0.0, 13.71], [2.2, 1.23, 14.83], [4.67, 5.64, 14.83], [1.23, 4.67, 15.02], [5.64, 2.2, 15.02], [0.0, 3.43, 16.14], [0.0, 0.0, 17.01], [3.43, 3.43, 17.01], [3.43, 0.0, 17.87], [2.2, 1.23, 18.99], [4.67, 5.64, 18.99], [1.23, 4.67, 19.19], [5.64, 2.2, 19.19], [0.0, 3.43, 20.31], [0.0, 0.0, 21.17], [3.43, 3.43, 21.17], [3.4, 0.02, 22.1], [2.2, 1.24, 23.29], [4.65, 5.63, 23.21], [1.25, 4.66, 23.34], [5.61, 2.19, 23.36], [0.02, 3.41, 24.45], [6.78, 6.81, 25.25], [3.46, 3.53, 25.3], [4.69, 1.26, 27.18], [2.12, 5.91, 27.19], [5.65, 4.65, 27.31], [1.13, 4.21, 40.86], [1.82, 6.27, 41.23], [1.84, 6.28, 38.93], [1.15, 4.23, 38.67], [1.11, 4.21, 36.44], [1.79, 6.27, 36.67], [1.8, 6.26, 34.45], [1.1, 4.24, 34.14], [1.2, 4.22, 31.93], [1.79, 6.3, 32.18], [1.86, 6.15, 29.41], [1.09, 4.15, 29.7], [2.5, 1.46, 40.86], [3.19, 3.52, 41.23], [3.21, 3.54, 38.93], [2.52, 1.48, 38.67], [2.48, 1.46, 36.44], [3.16, 3.52, 36.67], [3.14, 3.5, 34.46], [2.54, 1.42, 34.16], [2.46, 1.48, 31.94], [3.25, 3.47, 32.24], [3.13, 3.53, 30.02], [2.52, 1.38, 29.71], [5.25, 2.83, 40.86], [5.94, 4.89, 41.23], [5.96, 4.91, 38.93], [5.27, 2.85, 38.67], [5.23, 2.84, 36.44], [5.91, 4.9, 36.67], [5.93, 4.95, 34.43], [5.26, 2.85, 34.21], [5.27, 2.74, 32.02], [5.94, 4.9, 32.09], [5.96, 4.87, 29.52], [5.22, 2.85, 29.9], [6.62, 0.09, 40.86], [0.44, 2.15, 41.23], [0.46, 2.16, 38.93], [6.64, 0.1, 38.67], [6.6, 0.09, 36.44], [0.41, 2.15, 36.67], [0.5, 2.17, 34.47], [6.65, 0.13, 34.15], [6.64, 0.15, 31.94], [0.45, 2.22, 32.24], [0.44, 2.09, 30.02], [6.64, 0.04, 29.73], [3.88, 5.58, 40.86], [4.56, 0.77, 41.23], [4.58, 0.79, 38.93], [3.89, 5.6, 38.67], [3.85, 5.58, 36.44], [4.53, 0.78, 36.67], [4.59, 0.75, 34.44], [3.86, 5.56, 34.19], [3.8, 5.55, 31.99], [4.52, 0.71, 32.16], [4.58, 0.9, 29.39], [3.92, 5.68, 29.88]], "relaxed_positions_A": [[1.2, 4.65, 6.78], [5.65, 2.23, 6.77], [6.86, 3.44, 7.94], [6.86, 0.01, 8.63], [3.43, 3.44, 8.63], [3.44, 0.0, 9.5], [2.2, 1.24, 10.61], [4.67, 5.63, 10.6], [1.24, 4.68, 10.87], [5.62, 2.19, 10.87], [6.87, 3.43, 11.98], [0.0, 0.0, 12.84], [3.43, 3.43, 12.84], [3.43, 0.0, 13.71], [2.2, 1.23, 14.83], [4.67, 5.64, 14.83], [1.23, 4.67, 15.02], [5.64, 2.2, 15.02], [0.0, 3.43, 16.14], [0.0, 0.0, 17.01], [3.43, 3.43, 17.01], [3.43, 0.0, 17.87], [2.2, 1.23, 18.99], [4.67, 5.64, 18.99], [1.23, 4.67, 19.19], [5.64, 2.2, 19.19], [0.0, 3.43, 20.31], [0.0, 0.0, 21.17], [3.43, 3.43, 21.17], [3.42, 0.01, 22.07], [2.2, 1.23, 23.21], [4.66, 5.64, 23.19], [1.24, 4.68, 23.28], [5.63, 2.19, 23.32], [0.01, 3.44, 24.4], [6.82, 6.84, 25.37], [3.39, 3.54, 25.33], [4.58, 1.29, 27.13], [2.1, 5.7, 27.26], [5.6, 4.61, 27.21], [1.06, 4.26, 40.78], [1.75, 6.32, 41.15], [1.77, 6.34, 38.85], [1.08, 4.28, 38.59], [1.04, 4.26, 36.36], [1.72, 6.32, 36.59], [1.69, 6.35, 34.34], [1.05, 4.23, 34.02], [1.15, 4.34, 31.79], [1.78, 6.38, 32.06], [1.7, 6.3, 29.52], [0.97, 4.17, 29.62], [2.44, 1.51, 40.78], [3.13, 3.57, 41.15], [3.15, 3.59, 38.85], [2.46, 1.53, 38.59], [2.42, 1.52, 36.36], [3.1, 3.58, 36.59], [3.08, 3.56, 34.43], [2.49, 1.5, 34.01], [2.41, 1.54, 31.75], [3.11, 3.53, 32.15], [3.06, 3.69, 29.89], [2.48, 1.55, 29.51], [5.19, 2.89, 40.78], [5.87, 4.95, 41.15], [5.89, 4.96, 38.85], [5.2, 2.91, 38.59], [5.16, 2.89, 36.36], [5.84, 4.95, 36.59], [5.9, 5.05, 34.35], [5.2, 2.96, 34.09], [5.13, 2.89, 31.9], [5.88, 4.94, 31.93], [5.92, 5.0, 29.39], [5.16, 2.92, 29.82], [6.56, 0.14, 40.78], [0.38, 2.2, 41.15], [0.4, 2.22, 38.85], [6.58, 0.16, 38.59], [6.54, 0.14, 36.36], [0.35, 2.2, 36.59], [0.38, 2.12, 34.34], [6.56, 0.15, 33.75], [6.57, 0.15, 31.61], [0.34, 2.25, 32.03], [0.38, 2.08, 29.83], [6.56, 0.14, 29.26], [3.81, 5.63, 40.78], [4.5, 0.83, 41.15], [4.52, 0.84, 38.85], [3.83, 5.65, 38.59], [3.79, 5.64, 36.36], [4.47, 0.83, 36.59], [4.58, 0.83, 34.33], [3.78, 5.64, 34.08], [3.8, 5.56, 31.88], [4.5, 0.81, 31.97], [4.54, 0.86, 29.38], [3.87, 5.72, 29.77]], "largest_force_eV_per_A": 0.043}, "notes_on_the_results": {"warnings": ["BaS₃'s bare levels, and so the dipole, are those of its partly filled plane, and may be far from a real surface's. So may the line-up, where the crystals hardly bond.", "The joined cell has rearranged, moving an atom of S in BaS₃ by 2.4 Å, and another search could end elsewhere.", "The crystals have begun to react or mix, and the values include that. These atoms have lost at least half of their shortest bonds to their own crystal, and are bonded to the other: 3 S of BaS₃ (from S to Ta)."]}, "run_times": ["structure search with the learned potential PET-MAD and D3 (100 atoms): 176 s on 16 vCPUs (AMD EPYC).", "r²SCAN+rVV10 potentials and edges of a bulk crystal in our DFT code (8 atoms): 10 s on 16 vCPUs (Intel Xeon).", "HSE06 band edges of a bulk crystal in our DFT code (8 atoms): 15 s on 16 vCPUs (Intel Xeon).", "r²SCAN+rVV10 relaxation of a slab in our DFT code, 4 runs (40 to 100 atoms): 54 to 426 s each on 16 vCPUs (AMD EPYC, Intel Xeon).", "r²SCAN+rVV10 single point of a slab in our DFT code, 3 runs (40 to 100 atoms): 51 to 258 s each on 16 vCPUs (AMD EPYC)."]}